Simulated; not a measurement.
{"formula": "Ra3Ir2H12", "space_group": "P-3m1", "property": "orbital make-up of the electronic states", "method": {"name": "r²SCAN, with Löwdin's projections of the states", "program": "our DFT code", "known_error": "In our tests on 61 crystals, our DFT code and VASP agreed within 0.05 eV on a centre and 1 point on a share nine times in ten, but another choice of orbitals often changes a share by 10 to 60% of itself, and typically moves a centre by 0.1 eV, or by 0.3 for an early metal's d and 0.7 for a metal's p."}, "notes": ["Our DFT code projects the states on free atoms' orbitals, made orthogonal by Löwdin's method, and our own script averages over energy, so counts and shares are approximate.", "A shell's centre is the mean energy of the middle 80% of its filled states, over all its element's atoms, and its marks are the means around their 10% and 90% points. Its count includes its share of the bonds, so a formally empty shell has one too.", "Energies are from the valence-band top, and states are counted down to −12 eV. A shell may have gaps between its marks, so its centre is a mean and needn't be a level. Weight in a distant band can pull a mark far out, and the centre too.", "The shares of the highest filled and the lowest empty state are means over any states that are degenerate with them. Those within 0.3 eV can differ, since a flatter band nearby can outweigh that state.", "The rest of the states lies in shells that aren't named, such as most elements' outer s, or in no orbital, as between the atoms. Most metals' empty p shells aren't projected on, so their neighbours' counts and shares take in part of that weight.", "The empty d shell of Ra is projected on for the shares, and not for the counts.", "The d shell of Ra is wide enough to take in part of the neighbours' states, so its weight in the filled states can be too high.", "These states are calculated without spin–orbit coupling, which would split Ir 5d.", "The remaining notes are on the crystal's structure and ground state.", "Nearly all the compounds of Ra from which the hull is built are copies of like elements' compounds, so a missing competing phase is likelier than usual.", "The gap in r²SCAN is typically 20 to 30% too narrow, by our tests.", "With spin–orbit coupling a gap in r²SCAN is usually too narrow, so it needn't be nearer the real one than the gap without."], "values": {"filled_shells": {"Ir 5d": {"electrons_per_atom": 8.2, "centre_eV": -1.11, "lower_mark_eV": -4.0, "upper_mark_eV": -0.1}, "H 1s": {"electrons_per_atom": 1.4, "centre_eV": -2.26, "lower_mark_eV": -5.3, "upper_mark_eV": -0.7}}, "shares_within_0.3_eV_of_the_valence_band_top_percent": {"Ir 5d": 89, "H 1s": 5, "Ra 6d": 4, "the rest": 3}, "shares_within_0.3_eV_of_the_conduction_band_bottom_percent": {"Ra 6d": 61, "Ir 5d": 23, "H 1s": 10, "the rest": 6}, "shares_of_the_highest_filled_state_percent": {"Ir 5d": 92, "H 1s": 4, "Ra 6d": 1, "the rest": 4}, "shares_of_the_lowest_empty_state_percent": {"Ra 6d": 65, "Ir 5d": 23, "H 1s": 5, "the rest": 7}}, "structure": {"cell": {"a": 5.636, "c": 9.065}, "sites": [["Ra", "1a", 0, 0, 0], ["Ra", "2d", "1/3", "2/3", 0.3584], ["Ir", "2d", "1/3", "2/3", 0.7621], ["H", "6i", 0.1903, 0.8097, 0.6574], ["H", "6i", 0.4692, 0.5308, 0.8721]], "relaxed_in": "r²SCAN", "starting_structure": "a guess, made by putting other elements into another crystal's structure, with its cell estimated from like compounds, by learned potentials and a fit to DFT's volumes"}, "ground_state": {"method": "r²SCAN", "program": "our DFT code", "energy_above_hull_meV_per_atom": 0, "magnetic_order": "none"}, "run_times": {"this_property": ["Our DFT code, r²SCAN single point with density of states, 2 runs (17 atoms, 75 k-points, 864-point k-mesh for the density of states): 20 to 28 s each on 16 vCPUs (Intel Xeon).", "Of these, the runs added for the analysis of the shells (methods run: r²SCAN) used 5.3 vCPU-minutes.", "Of these, the runs added for the analysis of the band edges (methods run: r²SCAN) used 7.5 vCPU-minutes.", "A calculation may also rest on runs that weren't added for it."]}}